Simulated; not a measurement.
{"property": "nucleation of a metal on a surface: a small cluster, flat against heaped", "metal": "Co", "atoms": 3, "substrate": "α-cristobalite SiO₂(101) with 4.9 single silanols per nm²", "series": ["Co clusters on α-cristobalite SiO₂(101) with 4.9 single silanols per nm², by the number of atoms", "Clusters of 3 atoms on α-cristobalite SiO₂(101) with 4.9 single silanols per nm², by the metal", "Clusters of 3 Co atoms, by the substrate"], "slab": "The slab was cut from the bulk crystal, with two sheets of tetrahedra. Its lowest layers are held at the bulk's places, and their cut bonds are capped with H. Its top was annealed with the learned potential PET-MAD-S 1.6, and r²SCAN+rVV10 then chose among several forms. Its cell has 112 atoms.", "method": "Plane-wave PAW DFT, with a dipole correction, a 2×2 k-mesh and 0.03 eV of Gaussian smearing, from which the energies are extrapolated to none. r²SCAN+rVV10 (cutoff 570 eV) chose the structures. PBEsol (510 eV) and rev-vdW-DF2 (510 eV) relaxed those again wherever they give a value, with no wider search. All are on r²SCAN+rVV10's lattice. In the DFT code each final energy had a search for lower electronic states with collinear spins, which doesn't try every magnetic order. There is no spin–orbit, zero-point or thermal term, and no vibrations were calculated. The free atom is in each method's lowest state, which needn't be the real atom's.", "search": "The learned potentials PET-MAD-S v1.6.0 and PET-OMat-S v1.0.0 (with D3) and a third one relaxed 370 random, grown and altered starts, and any that split or came within 4.3 Å of its periodic image was dropped. r²SCAN+rVV10 at 450 eV on a 1×1 k-mesh shifted off Γ began to relax 20 of their low structures, and went on with 9, of which 5 had the full settings. A potential also chose some of the relaxations' steps, but every structure here ends on DFT's own forces (at most 0.06 eV/Å, or 0.08 in the other relaxed methods).", "definitions": "A cluster is heaped if an atom sits on top of others, or stands over 1.2 Å above one and clearly further from the slab, so an upright one counts. Any other is called flat, and can be tilted, puckered or even three-dimensional. Either may be a saddle. One under which a bond of the slab has parted counts apart, as reacted. Reactions, alloying and defects weren't searched for. But for their difference, the energies are of the lower of flat and heaped, and a positive binding is a gain.", "known_errors": "This method missed our own marks against measurements. In r²SCAN+rVV10, dimers' binding on metals had a median error of 47% (0.09 eV; always guessing the measured median gives 34%), too strong in 6 of 14, with the right sign in 10 of 11 changes over 0.1 eV. Lone atoms' binding, nearly all on metals, had a median error of 26% (0.53 eV; always guessing the measured median gives 15%), too strong in 21 of 26, with the right sign in 48 of 62 changes over 0.1 eV. Whether the flat cluster of six is the lower gave the observed wetting in 50 of 59 pairs, and wrongly said 'wets' in 9 and 'does not wet' in 0, while guessing that metals alone are wetted gets 50. No nitride, silica or passivated face was among these. A search of twice the effort from another seed, on 25 random pairs of this sort, ended over 0.1 eV lower for 8 of 129 structures and as much higher for 1 (by at most 1.2 eV, or 11% of that one's binding against free atoms). It found 6 forms that the first hadn't, and missed 3. With a denser mesh (and a metal one layer thicker) or a wider sheet, the binding per atom of 12 clusters of four against free atoms moved by at most 0.09 eV (2%). Heaped less flat moved by at most 0.11 eV (10% of its mean size), but for one case whose new search missed the lowest heap, by 2.0 eV.", "doubts": ["Some of these results are doubtful; see the notes after them."], "energies_eV": {"heaped less flat, for the whole cluster (positive if flat is lower)": {"r²SCAN+rVV10": -0.09, "PBEsol": -0.14, "rev-vdW-DF2": -0.3}, "binding per atom, against lone adatoms": {"r²SCAN+rVV10": 1.05, "PBEsol": 1.82, "rev-vdW-DF2": 1.59}, "binding of the last atom, against a lone adatom": {"r²SCAN+rVV10": 1.41, "PBEsol": 2.56, "rev-vdW-DF2": 2.25}, "energy per atom over the bulk metal": {"r²SCAN+rVV10": 3.0, "PBEsol": 3.19, "rev-vdW-DF2": 2.94}, "binding per atom, against free atoms": {"r²SCAN+rVV10": 1.89, "PBEsol": 2.63, "rev-vdW-DF2": 2.23}}, "agreement_on_the_sign": {"heaped less flat, for the whole cluster (positive if flat is lower)": "all 3 methods agree", "binding per atom, against lone adatoms": "all 3 methods agree"}, "reacted_over_the_lowest_intact_in_r²SCAN+rVV10_eV": -1.98, "structures_in_r²SCAN+rVV10": {"surface_cell_ang": [[12.86, 0.0], [-2.05, 12.69]], "flat": {"shape": "planar", "raised_atoms": 0, "distances_between_neighbours_ang": [2.2, 2.23, 2.35], "each_atom's_nearest_in_the_slab_ang": ["O 2.13", "O 2.05", "O 1.94, Si 2.21"], "heights_over_the_clean_slab's_highest_atom_but_H_ang": [1.0, 0.46, 1.08], "largest_move_of_a_slab_atom_but_H_ang": 0.98, "bader_charge_e": 0.41, "atoms'_Hirshfeld_moments_muB": [1.9, 1.8, 1.5], "moment_of_the_cell_muB": 5.0, "highest_filled_and_lowest_empty_level_on_the_mesh_from_the_vacuum_eV": [-3.65, -2.49], "binding_within_the_cluster_lifted_off_and_frozen_eV": 4.38, "binding_of_that_frozen_cluster_to_the_slab_eV": 1.21, "distance_to_its_periodic_image_ang": 10.7, "atoms_from_its_middle_ang": ["Co -1.11 0.71 0.15", "Co 1.03 0.60 -0.38", "Co 0.08 -1.32 0.23"], "nearest_slab_atoms_ang": ["O -0.54 -2.64 -1.06", "O 1.79 -0.15 -2.13", "O -2.99 1.13 -0.76", "Si 0.45 -1.29 -1.94", "H -3.45 0.27 -0.75", "H -0.17 -3.54 -1.07", "H -2.34 -2.25 -0.86", "O -0.79 -0.47 -2.64", "Si -3.05 1.88 -2.25", "O -1.85 2.94 -2.18", "Si 2.85 0.50 -3.16"]}, "heaped": {"shape": "planar", "raised_atoms": 1, "distances_between_neighbours_ang": [2.18, 2.24, 2.28], "each_atom's_nearest_in_the_slab_ang": ["O 1.99", "O 2.00, H 2.25", "H 3.05"], "heights_over_the_clean_slab's_highest_atom_but_H_ang": [1.04, 1.06, 2.95], "largest_move_of_a_slab_atom_but_H_ang": 0.52, "bader_charge_e": 0.13, "atoms'_Hirshfeld_moments_muB": [1.8, 1.7, 1.7], "moment_of_the_cell_muB": 5.0, "highest_filled_and_lowest_empty_level_on_the_mesh_from_the_vacuum_eV": [-3.08, -2.17], "binding_within_the_cluster_lifted_off_and_frozen_eV": 4.37, "binding_of_that_frozen_cluster_to_the_slab_eV": 1.31, "distance_to_its_periodic_image_ang": 11.2, "atoms_from_its_middle_ang": ["Co 0.88 -0.74 -0.64", "Co -0.88 0.70 -0.62", "Co 0.00 0.04 1.26"], "nearest_slab_atoms_ang": ["O 2.12 -1.66 -1.91", "O -1.99 1.66 -1.99", "H 1.16 1.47 -1.17", "H 3.06 -1.55 -1.69", "H -2.04 2.62 -1.87", "Si -2.07 1.03 -3.52", "O 1.84 2.15 -1.49", "O -1.20 -0.31 -3.61", "Si 1.76 -2.15 -3.46"]}, "reacted": {"shape": "planar", "distances_between_neighbours_ang": [2.13, 2.2, 2.28], "each_atom's_nearest_in_the_slab_ang": ["H 1.59, O 1.98", "O 1.93", "H 1.68, O 1.84"], "heights_over_the_clean_slab's_highest_atom_but_H_ang": [1.05, 1.11, 0.91], "slab_bonds_parted": {"H–O": 1}, "largest_move_of_a_slab_atom_but_H_ang": 0.83, "bader_charge_e": 1.05, "atoms'_Hirshfeld_moments_muB": [1.5, 1.7, 1.8], "moment_of_the_cell_muB": 5.0, "highest_filled_and_lowest_empty_level_on_the_mesh_from_the_vacuum_eV": [-3.63, -2.38], "distance_to_its_periodic_image_ang": 10.7, "atoms_from_its_middle_ang": ["Co 0.38 -1.22 0.03", "Co 0.88 0.85 0.09", "Co -1.26 0.37 -0.12"], "nearest_slab_atoms_ang": ["H -0.74 -0.73 1.05", "O -2.24 1.38 -1.30", "O 1.79 2.31 -0.78", "O 1.71 -2.12 -1.12", "H 2.61 -1.89 -0.83", "H 2.57 2.68 -0.34", "Si -2.22 0.83 -2.79", "O -1.34 -0.52 -3.02", "Si 1.74 2.72 -2.40", "Si 1.52 -2.40 -2.75"]}}, "lone_adatom": {"binding_against_the_free_atom_eV": {"r²SCAN+rVV10": 0.84, "PBEsol": 0.81, "rev-vdW-DF2": 0.65}, "in_r²SCAN+rVV10": {"each_atom's_nearest_in_the_slab_ang": ["O 2.04"], "heights_over_the_clean_slab's_highest_atom_but_H_ang": [0.94], "largest_move_of_a_slab_atom_but_H_ang": 0.46, "bader_charge_e": 0.12, "atoms'_Hirshfeld_moments_muB": [2.8], "moment_of_the_cell_muB": 3.0, "highest_filled_and_lowest_empty_level_on_the_mesh_from_the_vacuum_eV": [-4.69, -2.92]}}, "free_atom's_unpaired_electrons": {"r²SCAN+rVV10": 3.0, "PBEsol": 3.0, "rev-vdW-DF2": 3.0, "HSE06+D3(BJ)": 3.0}, "bulk_metal_cohesive_energy_eV": {"r²SCAN+rVV10": 4.89, "PBEsol": 5.82, "rev-vdW-DF2": 5.17}, "fcc_Co_over_the_hcp_that_is_the_reference_eV": {"r²SCAN+rVV10": -0.04, "PBEsol": 0.02, "rev-vdW-DF2": 0.02}, "clean_slab_in_r²SCAN+rVV10": {"band_edges_from_the_vacuum_on_a_2x2_mesh_through_Gamma_eV": [-8.31, -1.59]}, "other_runs": "Those of the lone adatom, the clean slab and the other references are in this pair's record of two atoms, and each smaller cluster's in its own.", "notes_on_the_results": {"doubts": ["Under the flat cluster of 2, a slab atom over 4.5 Å away moved by 1.4 Å, so its energy may include a change of the surface itself.", "Under the flat cluster, a slab atom over 4.5 Å away moved by 1.5 Å, so its energy may include a change of the surface itself.", "Under the heaped cluster, a slab atom over 4.5 Å away moved by 1.4 Å, so its energy may include a change of the surface itself.", "With 3 Co a reacted structure lies lower in r²SCAN+rVV10, so the intact ones that the energies use are only metastable.", "The program questioned the state or energy of the lone adatom in HSE06+D3(BJ) (dispersion_reference_change)."]}, "run_times": ["relaxations with a learned potential, and not DFT, 4 runs (115 atoms): 1 to 24 s each on one shared H100.", "search for a cluster's structures on the learned potential PET-MAD-S v1.6.0 (115 atoms): 877 s on 8 vCPUs (AMD EPYC).", "search for a cluster's structures on the learned potential PET-OMat-S v1.0.0 (115 atoms): 994 s on 8 vCPUs (AMD EPYC).", "r²SCAN+rVV10 points of a first look at a cluster, in the DFT code, 9 runs (115 atoms): 159 to 269 s each on 8 vCPUs (AMD EPYC).", "r²SCAN+rVV10 points of a first look at a cluster (first steps chosen on PET-MAD-S v1.6.0, corrected to them), in the DFT code, 6 runs (115 atoms): 140 to 223 s each on 8 vCPUs (AMD EPYC).", "r²SCAN+rVV10 points of a first look at a cluster (first steps chosen on PET-OMat-S v1.0.0, corrected to them), in the DFT code, 5 runs (115 atoms): 293 to 397 s each on 8 vCPUs (AMD EPYC).", "r²SCAN+rVV10 points that relax a cluster, in the DFT code, 6 runs (115 atoms): 232 to 507 s each on 8 vCPUs (AMD EPYC).", "r²SCAN+rVV10 points that relax a cluster (first steps chosen on PET-OMat-S v1.0.0, corrected to them), in the DFT code, 2 runs (115 atoms): 717 to 722 s each on 8 vCPUs (AMD EPYC).", "r²SCAN+rVV10 points that relax a cluster (first steps chosen on PET-MAD-S v1.6.0, corrected to them), in the DFT code (115 atoms): 161 s on 8 vCPUs (AMD EPYC).", "r²SCAN+rVV10 points that relax a cluster, with the search for lower states, in the DFT code, 4 runs (115 atoms): 484 to 777 s each on 16 vCPUs (AMD EPYC).", "r²SCAN+rVV10 points that relax a cluster, with the search for lower states (first steps chosen on PET-MAD-S v1.6.0, corrected to them), in the DFT code (115 atoms): 406 s on 16 vCPUs (AMD EPYC).", "PBEsol points that relax a cluster, with the search for lower states, in the DFT code, 2 runs (115 atoms): 280 to 378 s each on 16 vCPUs (AMD EPYC).", "rev-vdW-DF2 points that relax a cluster, with the search for lower states, in the DFT code, 2 runs (115 atoms): 340 to 360 s each on 16 vCPUs (AMD EPYC).", "r²SCAN+rVV10 single points of a cluster lifted off its slab, with the search for lower states, in the DFT code, 2 runs (3 atoms): 280 to 341 s each on 8 vCPUs (AMD EPYC)."]}